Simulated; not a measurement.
{"material": "Pnma PtSi(011) on I-42d AgAlTe₂(110)", "family": "metals on semiconductors and insulators", "design": {"substrate": "AgAlTe2", "film": "PtSi", "fit": 1}, "method": "One abrupt interface between two stoichiometric slabs in vacuum, at 0 K, with the film strained to the substrate. Indices are on the axes of each space group's standard setting. Each crystal was relaxed beforehand in r²SCAN+rVV10 in VASP. The learned potential PET-MAD ranked its faces and endings, and with D3 chose the arrangement, and but for magnetic metals and some other magnets set the film's thinning and inner displacements and each slab's far face, which DFT holds as they are. r²SCAN+rVV10 in our DFT code (PAW, 480 eV, dipole correction) relaxed up to 6 Å on each side of the interface, and the same atoms of each slab alone, for up to three pairs of endings. The values are those of the pair with the highest work of separation less the cost of its two cuts, which is the potential's less what the bare slabs gain in DFT. Band edges are those of the unstrained bulk crystals in HSE06, plus any spin–orbit shift from r²SCAN in VASP, lined up by the atoms' potentials in each slab's middle, and followed to the interface along any field there.", "check_against_measurements": {"summary": "The barriers were compared with published measurements on 249 pairs, whatever face was measured and with a pair's two barriers related by its measured gap, and were 0.45 eV off for electrons and 0.53 for holes (root mean square), with the largest misses on wide gaps. Their differences between two substrates under one metal beat predicting none, though for electrons only narrowly without the gaps of over 5 eV, but those between two metals on one substrate didn't: they were 0.44 eV off against 0.38, though 70% of those measured at 0.2 eV or more had the right sign. The works were compared with those of 62 pairs, mostly from liquid drops on ceramics or glass and then raised by 28% (the median by which the solid metals' calculated surface energies exceed their liquids' measured surface tensions), and were 0.76 J/m² too high on average, most of all on nitrides, SiC and diamond, and their differences were worse than predicting none (1.04 against 0.54 J/m²). The dipole is unchecked. Where two metals' barriers were calculated to differ by 0.65 eV or more, the measured difference was typically a third of that, so a ranking of metals is the calculation's, and may not hold in real contacts. The 25 electron barriers that were calculated at 0.6 eV or less, with 1.5 eV or more for holes, were 0.5 eV too low on average. About a fifth of the library was added after this comparison: most of its magnets, ordered alloys and semimetals, every crystal of over 24 atoms, and those with Pr, Nd or a noble gas. Eleven electron barriers with those metals, seven of them Cr's, were then 0.77 eV off, or 0.43 without Cr on BN, which was 2.2 eV too low. Three more were stopped unfinished.", "properties": {"electron barrier": {"bar": "missed, with an error in a change of substrate of 0.63 eV, against a bar of 0.40 and 1.31 for predicting no change", "least_change_taken_as_resolved": "0.65 eV"}, "hole barrier": {"bar": "missed, with an error in a change of substrate of 0.80 eV, against a bar of 0.40 and 1.71 for predicting no change", "least_change_taken_as_resolved": "0.8 eV"}}, "failed": {"a barrier's change between two metals on one substrate": "an error of 0.44 eV, against a bar of 0.40 and 0.38 for predicting no change", "work of separation": "an error in a change of 1.04 J/m², against a bar of 0.45 and 0.54 for predicting no change"}}, "known_limit": "Against measurements of liquid metals on crystals with a gap, this method's works of separation did worse than predicting no change. They are those of ideal, clean faces, and can be many times the measured ones, above all on diamond, SiC and nitrides. Our DFT code often warns that a k-mesh, which is shifted off Γ, lacks the crystal's symmetry. For 107 bulk crystals with that warning, the HSE06 gaps were within 0.1 eV of VASP's. Its effect on the slabs is untested.", "warnings": ["Nothing tests how far the two crystals would react in time, or whether this interface could be grown. Other faces, endings or oxygen contents can give very different values."], "substrate": {"formula": "AgAlTe2", "space_group": "I-42d", "lattice_lengths_A": [6.338, 6.338, 12.03], "face": "(110)", "cells_in_the_ending": 1, "outer_planes_before_relaxing": "AgAlTe₂, AgAlTe₂ at 2.3 Å", "on_the_relaxed_bare_face": "each element's outermost atom lies at a depth of 0.0 Å for Te, 1.2 Å for Al and 1.3 Å for Ag", "hse06_gap_eV": 1.96, "r2scan_rvv10_gap_without_spin_orbit_coupling_eV": 1.71, "spin_orbit_coupling_included": true, "bare_ionisation_energy_eV": 5.51, "bare_electron_affinity_eV": 3.55}, "film": {"formula": "PtSi", "space_group": "Pnma", "lattice_lengths_A": [5.611, 3.606, 5.932], "face": "(011)", "cells_in_the_ending": 1, "outer_planes_before_relaxing": "Si₂, Pt₂ at 0.9 Å, Pt₂ at 1.2 Å, Si₂ at 2.1 Å", "on_the_relaxed_bare_face": "each element's outermost atom lies at a depth of 0.0 Å for Si and 0.9 Å for Pt", "note": "The lattice lengths are the unstrained crystal's, and the bare levels the strained film's.", "bare_work_function_eV": 5.03}, "fit": "4 cells of PtSi(011) on 3 of AgAlTe₂(110), with [1-11] along [1-10], in 161.7 Å² and 236 atoms; the film is strained by +4.5% and −0.6% in the plane and −1.4% along its normal", "values": {"electron_barrier_eV": 1.1, "hole_barrier_eV": 0.86, "work_of_separation_J_per_m2": 0.93, "shortest_distance_across_A": 2.45, "interface_dipole_eV": 0.39}, "standard_errors": {}, "definitions": {"electron_barrier_eV": "The substrate's conduction edge less the Fermi level.", "hole_barrier_eV": "The Fermi level less the substrate's valence edge.", "work_of_separation_J_per_m2": "The energy to part the interface into two relaxed slabs, with the film still strained.", "shortest_distance_across_A": "The shortest distance between an atom of the substrate and one of the film.", "interface_dipole_eV": "How far joining raises the film's levels against the substrate's, from where a common vacuum level puts them."}, "search": ["the learned potential PET-MAD, with D3's dispersion, relaxed 32 placings, and has a work of separation of 1.01 J/m² for this one", "AgAlTe₂ ends, before relaxing and in one cell of its face, in AgAlTe₂, AgAlTe₂ at 2.3 Å", "PtSi ends, before relaxing and in one cell of its face, in Si₂, Pt₂ at 0.9 Å, Pt₂ at 1.2 Å, Si₂ at 2.1 Å"], "other_endings": [], "bonding": "shortest distance across 2.45 Å (Si–Al, the film's atom first); contacts within 1.17 times their covalent radii and 0.7 Å of both atoms' shortest: Si–Al 1.2 per nm² at 2.45–2.69 Å, Si–Ag 1.9 per nm² at 2.46–2.62 Å, Pt–Al 1.9 per nm² at 2.50–2.87 Å, Si–Te 2.5 per nm² at 2.54–2.61 Å, Pt–Ag 2.5 per nm² at 2.85–3.15 Å, Pt–Te 0.6 per nm² at 2.87 Å", "structure": {"cell_A": [[5.355, 7.187, 0.0], [-17.148, 7.187, 0.0], [0.0, 0.0, 44.8]], "symbols": "Te Ag Al Te Te Ag Al Te Te Ag Al Te Te Ag Al Te Te Ag Al Te Te Ag Al Te Te Ag Al Te Te Ag Al Te Te Ag Al Te Te Ag Al Te Te Ag Al Te Te Ag Al Te Te Ag Al Te Te Ag Al Te Te Ag Al Te Te Ag Al Te Te Ag Al Te Te Ag Al Te Te Ag Al Te Te Ag Al Te Te Ag Al Te Te Ag Al Te Te Ag Al Te Te Ag Al Te Te Ag Al Te Te Ag Al Te Te Ag Al Te Si Si Pt Pt Pt Pt Si Si Si Si Pt Pt Pt Pt Si Si Si Si Pt Pt Pt Pt Si Si Si Si Pt Pt Pt Pt Si Si Si Si Pt Pt Pt Pt Si Si Si Si Pt Pt Pt Pt Si Si Si Si Pt Pt Pt Pt Si Si Si Si Pt Pt Pt Pt Si Si Si Si Pt Pt Pt Pt Si Si Si Si Pt Pt Pt Pt Si Si Si Si Pt Pt Pt Pt Si Si Si Si Pt Pt Pt Pt Si Si Si Si Pt Pt Pt Pt Si Si Si Si Pt Pt Pt Pt Si Si Si Si Pt Pt Pt Pt Si Si Si Si Pt Pt Pt Pt Si Si", "substrate_atoms": 108, "positions_from_the_learned_potential_A": [[-9.45, 10.03, 6.79], [-9.99, 7.69, 8.06], [-7.5, 10.99, 8.05], [-12.38, 6.29, 7.43], [-5.67, 9.89, 9.52], [-10.3, 10.65, 9.34], [-5.91, 7.27, 9.61], [-10.5, 13.48, 9.76], [-12.14, 6.36, 11.75], [-6.97, 10.78, 11.84], [-9.65, 7.19, 11.84], [-9.57, 9.81, 11.93], [-10.64, 13.4, 13.99], [-5.9, 7.19, 14.08], [-10.72, 10.78, 14.08], [-5.71, 9.96, 14.17], [-9.46, 9.96, 16.23], [-9.65, 7.19, 16.32], [-6.97, 10.78, 16.32], [-12.25, 6.22, 16.41], [-5.82, 9.81, 18.47], [-10.72, 10.78, 18.56], [-5.9, 7.19, 18.56], [-10.53, 13.55, 18.65], [-12.12, 6.29, 20.64], [-7.02, 10.73, 20.79], [-9.65, 7.13, 20.81], [-9.6, 9.75, 20.87], [-10.71, 13.29, 22.93], [-6.02, 7.07, 22.82], [-10.9, 10.68, 22.94], [-5.62, 9.85, 23.0], [-9.64, 10.06, 25.11], [-9.62, 7.25, 25.7], [-7.05, 10.61, 25.04], [-12.18, 6.07, 25.04], [0.2, 2.84, 6.79], [-0.34, 0.5, 8.06], [2.14, 3.8, 8.05], [2.62, 6.29, 7.43], [-13.17, 9.89, 9.52], [-0.66, 3.46, 9.34], [-13.41, 7.27, 9.61], [-0.85, 6.29, 9.76], [2.86, 6.36, 11.75], [2.68, 3.59, 11.84], [0.0, 0.0, 11.84], [0.08, 2.62, 11.93], [-0.99, 6.22, 13.99], [-13.4, 7.19, 14.08], [-1.07, 3.59, 14.08], [-13.21, 9.96, 14.17], [0.19, 2.77, 16.23], [0.0, 0.0, 16.32], [2.68, 3.59, 16.32], [2.76, 6.22, 16.41], [-13.32, 9.81, 18.47], [-1.07, 3.59, 18.56], [-13.4, 7.19, 18.56], [-0.89, 6.36, 18.65], [2.84, 6.41, 20.73], [2.64, 3.64, 20.77], [5.34, 7.19, 20.8], [0.06, 2.62, 20.89], [-0.81, 6.27, 22.9], [-13.51, 7.1, 22.88], [-0.98, 3.64, 23.06], [-13.36, 9.82, 23.08], [0.26, 2.32, 25.0], [-11.63, 13.57, 25.57], [-14.37, 10.57, 25.48], [2.64, 5.98, 24.92], [-1.94, 10.03, 6.79], [-2.49, 7.69, 8.06], [-5.36, 3.8, 8.05], [-4.88, 6.29, 7.43], [-3.52, 2.7, 9.52], [-8.16, 3.46, 9.34], [1.59, 7.27, 9.61], [-8.35, 6.29, 9.76], [-4.64, 6.36, 11.75], [-4.82, 3.59, 11.84], [-2.15, 7.19, 11.84], [-2.07, 9.81, 11.93], [-8.5, 6.22, 13.99], [1.6, 7.19, 14.08], [-3.22, 10.78, 14.08], [-3.56, 2.77, 14.17], [-1.96, 9.96, 16.23], [-2.15, 7.19, 16.32], [-4.82, 3.59, 16.32], [-4.74, 6.22, 16.41], [-3.67, 2.62, 18.47], [-8.57, 3.59, 18.56], [1.6, 7.19, 18.56], [-8.39, 6.36, 18.65], [-4.58, 6.25, 20.65], [-4.68, 3.41, 21.0], [-2.13, 7.19, 20.81], [-2.01, 9.83, 20.91], [-8.64, 6.26, 23.08], [1.62, 7.73, 22.86], [-8.55, 3.64, 23.05], [-3.47, 3.17, 23.52], [-1.42, 9.82, 24.81], [-2.36, 7.08, 25.03], [-4.54, 4.2, 25.93], [-5.09, 6.72, 25.39], [-4.75, 4.27, 37.99], [-4.07, 7.85, 38.01], [-2.9, 2.79, 37.23], [-5.84, 6.39, 37.22], [-3.04, 5.75, 37.02], [-0.01, 2.19, 37.02], [-1.17, 4.28, 36.32], [-2.05, 7.88, 36.34], [-4.78, 6.05, 35.12], [-3.93, 2.46, 35.12], [-2.98, 4.58, 34.27], [-5.9, 8.16, 34.28], [-3.04, 7.54, 34.07], [-0.18, 3.98, 34.06], [-1.23, 6.08, 33.22], [-1.91, 2.49, 33.22], [-4.92, 7.88, 32.09], [-3.99, 4.28, 32.1], [-3.11, 6.43, 31.27], [-5.72, 2.81, 31.25], [-2.91, 2.22, 31.06], [-0.26, 5.83, 31.06], [-1.38, 7.93, 30.24], [-1.98, 4.34, 30.18], [-4.69, 2.47, 29.0], [-4.06, 6.04, 29.02], [2.54, 8.25, 28.28], [-5.85, 4.56, 28.33], [-2.99, 3.95, 27.89], [-0.33, 7.56, 28.13], [-1.07, 2.57, 27.27], [-2.05, 6.11, 27.25], [-5.02, 11.46, 37.99], [-9.7, 7.85, 38.01], [-3.17, 9.98, 37.23], [-11.46, 6.39, 37.22], [-8.67, 5.75, 37.02], [-0.28, 9.37, 37.02], [-6.8, 4.28, 36.32], [-7.67, 7.88, 36.34], [-10.41, 6.05, 35.12], [-4.2, 9.65, 35.12], [-8.61, 4.58, 34.27], [-11.52, 8.16, 34.28], [-8.66, 7.54, 34.07], [-5.8, 3.98, 34.06], [-6.86, 6.08, 33.22], [-2.18, 9.68, 33.22], [-10.52, 7.91, 32.09], [-9.65, 4.31, 32.1], [-8.71, 6.46, 31.27], [-5.99, 9.98, 31.23], [-3.18, 9.42, 31.1], [-5.86, 5.8, 31.05], [-6.97, 7.91, 30.14], [-7.59, 4.35, 30.26], [-5.01, 9.65, 28.99], [-9.69, 6.12, 29.05], [-3.12, 8.21, 28.42], [-6.13, 11.81, 28.43], [-8.64, 4.01, 28.17], [-5.94, 7.49, 27.99], [-1.52, 9.7, 27.38], [-7.84, 6.14, 27.18], [-10.65, 11.46, 37.99], [-15.32, 7.85, 38.01], [-8.79, 9.98, 37.23], [-11.73, 13.58, 37.22], [-8.94, 12.94, 37.02], [-5.9, 9.37, 37.02], [-7.07, 11.47, 36.32], [-13.3, 7.88, 36.34], [-10.68, 13.24, 35.12], [-9.83, 9.65, 35.12], [-8.88, 11.77, 34.27], [-0.0, 0.97, 34.28], [-14.29, 7.54, 34.07], [-6.07, 11.17, 34.06], [-12.48, 6.08, 33.22], [-7.81, 9.68, 33.22], [-16.15, 7.91, 32.09], [-9.88, 11.49, 32.08], [-14.36, 6.44, 31.21], [-11.61, 10.03, 31.25], [-8.78, 9.41, 31.05], [-11.5, 5.85, 31.08], [-12.62, 7.95, 30.22], [-7.87, 11.53, 30.21], [-10.64, 9.76, 28.98], [-10.0, 13.28, 28.96], [-8.71, 8.28, 28.29], [-11.8, 11.85, 28.27], [-8.89, 11.2, 28.06], [-11.5, 7.6, 28.16], [-6.95, 9.73, 27.3], [-13.25, 6.14, 27.36], [0.87, 4.27, 37.99], [1.55, 7.85, 38.01], [-14.42, 9.98, 37.23], [-0.21, 6.39, 37.22], [2.59, 5.75, 37.02], [-11.53, 9.37, 37.02], [-12.69, 11.47, 36.32], [3.58, 7.88, 36.34], [0.84, 6.05, 35.12], [1.7, 2.46, 35.12], [2.64, 4.58, 34.27], [-0.27, 8.16, 34.28], [2.59, 7.54, 34.07], [-11.7, 11.17, 34.06], [4.4, 6.08, 33.22], [-13.43, 9.68, 33.22], [0.72, 7.9, 32.1], [1.63, 4.31, 32.09], [2.52, 6.45, 31.25], [-0.1, 2.83, 31.27], [-14.42, 9.43, 31.05], [-11.78, 13.04, 31.05], [-1.11, 0.77, 30.23], [-13.46, 11.54, 30.22], [0.9, 2.48, 29.0], [1.53, 6.11, 29.0], [-14.32, 8.21, 28.29], [-0.26, 4.62, 28.4], [2.61, 3.94, 28.1], [-0.03, 0.38, 28.13], [-12.66, 9.76, 27.18], [3.49, 6.17, 27.3]], "relaxed_positions_A": [[-9.45, 10.03, 6.79], [-9.99, 7.69, 8.06], [-7.5, 10.99, 8.05], [-12.38, 6.29, 7.43], [-5.67, 9.89, 9.52], [-10.3, 10.65, 9.34], [-5.91, 7.27, 9.61], [-10.5, 13.48, 9.76], [-12.14, 6.36, 11.75], [-6.97, 10.78, 11.84], [-9.65, 7.19, 11.84], [-9.57, 9.81, 11.93], [-10.64, 13.4, 13.99], [-5.9, 7.19, 14.08], [-10.72, 10.78, 14.08], [-5.71, 9.96, 14.17], [-9.46, 9.96, 16.23], [-9.65, 7.19, 16.32], [-6.97, 10.78, 16.32], [-12.25, 6.22, 16.41], [-5.82, 9.81, 18.47], [-10.72, 10.78, 18.56], [-5.9, 7.19, 18.56], [-10.53, 13.55, 18.65], [-12.14, 6.3, 20.65], [-7.05, 10.74, 20.78], [-9.66, 7.13, 20.81], [-9.62, 9.75, 20.88], [-10.72, 13.29, 22.96], [-6.04, 7.11, 22.76], [-10.91, 10.67, 22.98], [-5.62, 9.87, 22.98], [-9.63, 10.06, 25.16], [-9.67, 7.24, 25.75], [-7.04, 10.6, 25.04], [-12.22, 6.08, 25.03], [0.2, 2.84, 6.79], [-0.34, 0.5, 8.06], [2.14, 3.8, 8.05], [2.62, 6.29, 7.43], [-13.17, 9.89, 9.52], [-0.66, 3.46, 9.34], [-13.41, 7.27, 9.61], [-0.85, 6.29, 9.76], [2.86, 6.36, 11.75], [2.68, 3.59, 11.84], [0.0, 0.0, 11.84], [0.08, 2.62, 11.93], [-0.99, 6.22, 13.99], [-13.4, 7.19, 14.08], [-1.07, 3.59, 14.08], [-13.21, 9.96, 14.17], [0.19, 2.77, 16.23], [0.0, 0.0, 16.32], [2.68, 3.59, 16.32], [2.76, 6.22, 16.41], [-13.32, 9.81, 18.47], [-1.07, 3.59, 18.56], [-13.4, 7.19, 18.56], [-0.89, 6.36, 18.65], [2.84, 6.41, 20.74], [2.67, 3.63, 20.8], [5.34, 7.19, 20.82], [0.08, 2.62, 20.88], [-0.82, 6.3, 22.9], [-13.53, 7.15, 22.85], [-1.0, 3.67, 23.02], [-13.39, 9.86, 23.16], [0.17, 2.35, 25.02], [-11.67, 13.51, 25.59], [-14.51, 10.69, 25.51], [2.54, 6.1, 24.94], [-1.94, 10.03, 6.79], [-2.49, 7.69, 8.06], [-5.36, 3.8, 8.05], [-4.88, 6.29, 7.43], [-3.52, 2.7, 9.52], [-8.16, 3.46, 9.34], [1.59, 7.27, 9.61], [-8.35, 6.29, 9.76], [-4.64, 6.36, 11.75], [-4.82, 3.59, 11.84], [-2.15, 7.19, 11.84], [-2.07, 9.81, 11.93], [-8.5, 6.22, 13.99], [1.6, 7.19, 14.08], [-3.22, 10.78, 14.08], [-3.56, 2.77, 14.17], [-1.96, 9.96, 16.23], [-2.15, 7.19, 16.32], [-4.82, 3.59, 16.32], [-4.74, 6.22, 16.41], [-3.67, 2.62, 18.47], [-8.57, 3.59, 18.56], [1.6, 7.19, 18.56], [-8.39, 6.36, 18.65], [-4.58, 6.25, 20.63], [-4.73, 3.42, 20.95], [-2.13, 7.21, 20.81], [-2.04, 9.85, 20.92], [-8.64, 6.27, 23.07], [1.59, 7.8, 22.79], [-8.54, 3.64, 23.1], [-3.5, 3.23, 23.44], [-1.38, 9.77, 24.83], [-2.46, 7.03, 24.99], [-4.44, 4.21, 25.89], [-5.19, 6.68, 25.38], [-4.74, 4.23, 38.03], [-4.06, 7.81, 38.06], [-2.89, 2.75, 37.27], [-5.83, 6.35, 37.27], [-3.03, 5.71, 37.06], [0.0, 2.14, 37.06], [-1.16, 4.24, 36.37], [-2.04, 7.84, 36.38], [-4.77, 6.01, 35.16], [-3.92, 2.42, 35.16], [-2.97, 4.54, 34.32], [-5.89, 8.12, 34.32], [-3.03, 7.5, 34.12], [-0.17, 3.94, 34.1], [-1.22, 6.04, 33.26], [-1.9, 2.45, 33.27], [-4.92, 7.89, 32.11], [-4.0, 4.28, 32.14], [-3.12, 6.41, 31.31], [-5.7, 2.8, 31.27], [-2.88, 2.21, 31.09], [-0.28, 5.83, 31.1], [-1.39, 7.91, 30.27], [-1.97, 4.33, 30.2], [-4.68, 2.46, 29.02], [-4.03, 6.06, 29.02], [2.53, 8.24, 28.32], [-5.79, 4.52, 28.4], [-2.97, 3.97, 27.89], [-0.32, 7.55, 28.18], [-1.08, 2.55, 27.3], [-1.96, 6.08, 27.21], [-5.01, 11.42, 38.03], [-9.69, 7.81, 38.06], [-3.16, 9.93, 37.27], [-11.45, 6.35, 37.27], [-8.66, 5.71, 37.06], [-0.27, 9.33, 37.06], [-6.79, 4.24, 36.37], [-7.66, 7.84, 36.38], [-10.4, 6.01, 35.16], [-4.19, 9.61, 35.16], [-8.6, 4.54, 34.32], [-11.51, 8.12, 34.32], [-8.65, 7.5, 34.12], [-5.79, 3.94, 34.1], [-6.85, 6.04, 33.26], [-2.17, 9.64, 33.27], [-10.51, 7.9, 32.13], [-9.64, 4.29, 32.13], [-8.71, 6.43, 31.31], [-5.97, 9.98, 31.19], [-3.16, 9.4, 31.15], [-5.87, 5.8, 31.08], [-6.97, 7.89, 30.18], [-7.57, 4.32, 30.29], [-4.98, 9.66, 28.94], [-9.65, 6.11, 29.07], [-3.11, 8.23, 28.43], [-6.13, 11.84, 28.48], [-8.59, 4.01, 28.19], [-5.94, 7.47, 28.03], [-1.49, 9.69, 27.4], [-7.82, 6.14, 27.17], [-10.64, 11.42, 38.03], [-15.31, 7.81, 38.06], [-8.78, 9.93, 37.27], [-11.72, 13.53, 37.27], [-8.93, 12.9, 37.06], [-5.9, 9.33, 37.06], [-7.06, 11.42, 36.37], [-13.29, 7.84, 36.38], [-10.67, 13.2, 35.16], [-9.82, 9.61, 35.16], [-8.87, 11.73, 34.32], [0.01, 0.93, 34.32], [-14.28, 7.5, 34.12], [-6.06, 11.13, 34.1], [-12.47, 6.04, 33.26], [-7.8, 9.64, 33.27], [-16.16, 7.92, 32.11], [-9.87, 11.51, 32.12], [-14.36, 6.43, 31.18], [-11.57, 10.02, 31.3], [-8.75, 9.4, 31.1], [-11.5, 5.83, 31.13], [-12.6, 7.96, 30.27], [-7.86, 11.52, 30.24], [-10.62, 9.76, 29.0], [-9.98, 13.31, 28.93], [-8.68, 8.27, 28.34], [-11.75, 11.86, 28.27], [-8.87, 11.19, 28.1], [-11.45, 7.6, 28.23], [-6.93, 9.73, 27.32], [-13.2, 6.15, 27.39], [0.88, 4.23, 38.03], [1.56, 7.81, 38.06], [-14.41, 9.93, 37.27], [-0.2, 6.35, 37.27], [2.6, 5.71, 37.06], [-11.52, 9.33, 37.06], [-12.69, 11.42, 36.37], [3.59, 7.84, 36.38], [0.85, 6.01, 35.16], [1.71, 2.42, 35.16], [2.65, 4.54, 34.32], [-0.26, 8.12, 34.32], [2.6, 7.5, 34.12], [-11.69, 11.13, 34.1], [4.4, 6.04, 33.26], [-13.42, 9.64, 33.27], [0.73, 7.89, 32.13], [1.63, 4.29, 32.13], [2.5, 6.42, 31.28], [-0.08, 2.84, 31.24], [-14.41, 9.41, 31.1], [-11.79, 13.03, 31.07], [-1.11, 0.75, 30.25], [-13.41, 11.5, 30.22], [0.94, 2.48, 28.98], [1.57, 6.09, 29.02], [-14.28, 8.23, 28.39], [-0.23, 4.61, 28.43], [2.69, 3.92, 28.08], [-0.05, 0.37, 28.15], [-12.6, 9.73, 27.13], [3.49, 6.14, 27.3]], "largest_force_eV_per_A": 0.053}, "run_times": ["structure search with the learned potential PET-MAD and D3 (236 atoms): 494 s on 16 vCPUs (AMD EPYC).", "r²SCAN+rVV10 potentials and edges of a bulk crystal in our DFT code (8 atoms): 5 s on 16 vCPUs (AMD EPYC).", "HSE06 band edges of a bulk crystal in our DFT code (8 atoms): 17 s on 16 vCPUs (AMD EPYC).", "r²SCAN+rVV10 relaxation of a slab in our DFT code, 3 runs (108 to 236 atoms): 171 to 922 s each on 16 vCPUs (AMD EPYC, Intel Xeon).", "r²SCAN+rVV10 single point of a slab in our DFT code (236 atoms): 294 s on 60 vCPUs (Intel Xeon).", "r²SCAN+rVV10 single point of a slab in our DFT code, 2 runs (108 to 128 atoms): 127 to 196 s each on 16 vCPUs (AMD EPYC)."]}